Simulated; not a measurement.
{"formula": "FrK2Cu3P2", "space_group": "R-3m", "property": "effective masses", "method": {"name": "r²SCAN+rVV10 without spin–orbit coupling or phonons, as the bare bands' conductivity masses, averaged over each edge's carriers at 300 K", "program": "The DFT code and BoltzTraP2 26.3.1", "known_error": "In our tests against HSE06 with spin–orbit coupling, r²SCAN's mean masses were 8% off for the electrons of 12 semiconductors and 13% off for the holes of nine, which were mostly too light."}, "notes": ["A carrier's mass is the harmonic mean over directions.", "The distance to the next band is the least at one k-point, among the states within 0.1 eV of the edge.", "Spin–orbit coupling splits a degenerate valence top, and can make the holes' density-of-states mass lighter.", "Coordinates of k are in the reciprocal axes of the conventional cell.", "The remaining notes are on the crystal's structure and ground state.", "Nearly all the compounds of Fr from which the hull is built are copies of like elements' compounds, so a missing competing phase is likelier than usual.", "The gap in r²SCAN+rVV10 is typically 20 to 30% too narrow, by our tests."], "caution": "Some of these results are doubtful; see the notes after them.", "values": {"electron_mass_mₑ": 0.39, "electron_masses_by_direction_mₑ": {"in the ab plane": 0.38, "along c": 0.4}, "electron_density_of_states_mass_mₑ": 0.54, "effective_density_of_conduction_states_at_300_K_per_cm3": 9.9e+18, "conduction_bottom_at": "zone-boundary point k = (0, 0, 1.5)", "distance_to_the_next_conduction_band_eV": 0.45, "hole_mass_mₑ": 1.0, "hole_masses_by_direction_mₑ": {"in the ab plane": 0.86, "along c": 1.5}, "hole_density_of_states_mass_mₑ": 2.0, "effective_density_of_valence_states_at_300_K_per_cm3": 7.1e+19, "valence_top_at": "zone-boundary point k = (0, 0, 1.5)", "distance_to_the_next_valence_band_eV": 0.0}, "structure": {"cell": {"a": 5.756, "c": 20.42}, "sites": [["Fr", "3a", 0, 0, 0], ["K", "6c", 0, 0, 0.4105], ["Cu", "9d", 0.5, 0, 0.5], ["P", "6c", 0, 0, 0.2397]], "relaxed_in": "r²SCAN+rVV10", "starting_structure": "a guess, made by putting other elements into another crystal's structure, with its cell estimated from like compounds, by learned potentials and a fit to DFT's volumes"}, "ground_state": {"method": "r²SCAN+rVV10", "program": "dft", "energy_above_hull_meV_per_atom": 0, "magnetic_order": "none"}, "notes_on_the_results": {"notes": ["Two bands meet at the valence top, to within 5 meV.", "HSE06 puts the conduction bottom at zone-boundary point k = (0, 0.5, 1), so the electrons' masses may differ from these.", "HSE06 puts the valence top at zone-boundary point k = (0, 0.5, 1), so the holes' masses may differ from these."]}, "run_times": {"this_property": ["r²SCAN+rVV10 single point with band energies (8 atoms, 4×4×4 k-mesh, bands at 32 k-points): 36 s on 4 vCPUs (Intel Xeon).", "r²SCAN+rVV10 single point with band energies, 5 runs (8 atoms, 4×4×4 k-mesh): from 8 s (bands at 155 k-points) to 41 s (bands at 320 k-points) on 16 vCPUs, summing to 1.8 min.", "BoltzTraP2, band interpolation and Boltzmann transport (8 atoms, 3 bands, 605 irreducible k-points): 19 s on 4 vCPUs (AMD EPYC).", "Together these used 32 vCPU-minutes."]}}